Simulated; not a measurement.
{"formula": "RaCuSF", "space_group": "P4/nmm", "property": "band gap", "method": {"name": "HSE06, without phonons or spin–orbit coupling, but for the values that name the coupling", "program": "dft", "known_error": "In our tests on 80 compounds of Cu or Ag, HSE06 missed the measured gap by 0.35 eV on average, and was usually too narrow."}, "notes": ["The change that spin–orbit coupling makes to the gap is from HSE06 made self-consistent with it.", "The remaining notes are on the crystal's structure and ground state.", "Nearly all the compounds of Ra from which the hull is built are copies of like elements' compounds, so a missing competing phase is likelier than usual."], "values": {"band_gap_eV": 2.65, "gap_type": "direct", "valence_top_at": "Γ", "conduction_bottom_at": "Γ", "least_direct_gap_eV": 2.65, "band_gap_with_spin_orbit_eV": 2.63, "least_direct_gap_with_spin_orbit_eV": 2.63}, "structure": {"origin_choice": 2, "cell": {"a": 4.173, "c": 9.299}, "sites": [["Ra", "2c", 0.25, 0.25, 0.3169], ["Cu", "2a", 0.75, 0.25, 0], ["S", "2c", 0.25, 0.25, 0.8646], ["F", "2b", 0.75, 0.25, 0.5]], "relaxed_in": "r²SCAN", "starting_structure": "a guess, made by putting other elements into another crystal's structure, with its cell estimated from like compounds, by learned potentials and a fit to DFT's volumes"}, "ground_state": {"method": "r²SCAN", "program": "dft", "energy_above_hull_meV_per_atom": 17, "band_gap_eV": 1.81, "band_gap_with_spin_orbit_eV": 1.81, "magnetic_order": "none"}, "run_times": {"this_property": ["HSE06 single point, 2 runs (8 atoms): 6 s (32 k-points) and 10 s (64 k-points) on 16 vCPUs (AMD EPYC).", "HSE06+SOC single point (8 atoms, 32 k-points): 2.0 min on 32 vCPUs (Intel Xeon).", "Together these used 67 vCPU-minutes."]}}